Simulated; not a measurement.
{"property": "local vibrational modes of a defect", "host": "hexagonal La₂O₃", "formula": "La2O3", "defect": "Al on a site of La paired with Hf on a site of La", "symbol": "Al_La–Hf_La", "charge": "-1", "space_group_of_the_host": "P-3m1", "series": ["Local modes of Al on a site of La paired with another defect, in hexagonal La₂O₃", "Local modes of Al_La–Hf_La in hexagonal La₂O₃, by charge", "Local modes of Al_La–Hf_La(-1) across hosts"], "method": "Every value is calculated by DFT, and not measured, in the plane-wave PAW program VASP 6.6.1, and is in the meta-GGA r²SCAN unless it's under another method's name. The cell has 70 sites, on the lattice of r²SCAN in our DFT code, with one mean-value k-point, a cutoff of 500 eV and the PAW files Al, Hf_sv_GW, La_GW and O_GW_new. Its charge has a uniform background, and its forces no correction for that. Each run began with a rough one in PBEsol, from neutral atoms, whose mismatch in charge can set off a BRMIX warning there. The form and spin that it starts from were the lowest at this charge in HSE06, in a search of many sites, shapes and spins in our DFT code, on an earlier build, in which this charge is stable for some Fermi levels. That leaves out states whose carrier spreads into the host's bands. Such a search misses a lower form in about 4% of cases. r²SCAN relaxed that start, and moved the light atom (Al#1) by ±0.02 Å along three axes. The other force constants began as the perfect supercell's in r²SCAN, with guessed springs for new bonds. Those that a local mode needs were then calculated, by further moves along it, until at least 95% of it lay along calculated moves. That analysis is by our own code. To compare methods, the screened hybrid HSE06 and the GGAs PBEsol and RPBE were each set to relax the defect in that cell, and to move it there along the highest of those modes, up to three (only the highest of a degenerate set), allowing for a small change in their shape. All keep that one lattice. Each method's own would change its values. There is no dispersion term, spin–orbit coupling, temperature or zero-point expansion of the lattice.", "lab_check": "For modes of heavier atoms, r²SCAN passed a check against 45 measured lines in semiconductors, with none in an oxide. It found no mode for one. Its harmonic values of the rest were 2.0% off on average and 9% at worst, and its changes between defects in one host were 8% off, with the right sign in 269 of the 270 that were over 3%. HSE06 was about 2% off, and PBEsol and RPBE 3 to 4% too low. Over both H and heavier atoms, 45 isotope shifts were 4.6% off. Most of the measured lines were read in abstracts, reviews and tables, and no mode in a gap of the host's bands was among them.", "known_error": "In 95 defects in oxides, nitrides and other crystals with wide gaps, a cell of about twice this size changed local modes by 0.5% on average and 2.6% at most, but for one that relaxed otherwise. A 2×2×2 k-mesh changed those of about 120 defects by 0.2% on average and 3% at most. Harder PAW files at 950 eV changed 115 defects' modes by 0.5% on average and 7% at most. Moving every atom changed three defects' by at most 0.2%. A mode near a band's edge can count as local in one cell and not in another, and one can be missed if it's weakly localised, above all in a gap, or if it lies mostly on a displaced neighbour. Under 1,000 cm⁻¹ HSE06's values, which come from its forces, are now and then rough. ", "definitions": "A local mode here lies outside the perfect crystal's phonon bands (over 1% above their top, or in a gap and 2.5% clear of them), and has at least 30% of its kinetic energy on the light atoms and their neighbours. The defect's other atoms may have modes of their own, which are given apart, and only where they were calculated and lie over 2% above the bands. The point group is that of the atoms within about 3 Å of the defect, to 0.05 Å. Modes that it makes degenerate are given as one, at their mean, since the cell's shape and its k-points can split them, and can lower the point group too. Wavenumbers are harmonic unless they're called anharmonic, and are for each element's commonest isotope. Whether a mode shows in infrared absorption or Raman scattering isn't calculated. A light atom's force constants and own wavenumbers are with every other atom held, along its three principal axes, and aren't lines of a spectrum. Its quartiles are those of the wavenumbers among which its kinetic energy along that axis is shared once all atoms move. Inside the host's bands these are rough, since they rest mostly on the perfect crystal's force constants, and are no sharp lines. A small v is a vacancy.", "structure_in_r²SCAN": {"shape": "One Al lies 0.93 Å from a 7-fold site of La, with 4 O at 1.77 to 1.83 Å, 1 Hf at 3.15 Å and 1 La at 3.23 Å. One Hf lies 0.47 Å from a 7-fold site of La, with 5 O at 2.03 to 2.36 Å and 1 Al at 3.15 Å. Those two atoms are 3.15 Å apart.", "point_group": "C1", "atoms_Å": {"Al#1": "0.000 0.000 0.000", "O#2": "-0.032 -1.735 0.347", "O#3": "1.507 0.922 0.245", "O#4": "-1.514 0.929 0.189", "O#5": "-0.010 -0.314 -1.801", "Hf#6": "-0.007 -2.528 -1.878", "La#7": "1.973 1.138 -2.293", "O#8": "0.040 -3.931 -3.380"}, "largest_force_left_eV/Å": 0.007}, "electrons_in_r²SCAN": {"net_spin_μB": 0, "least_gap_within_one_spin_at_the_k_point_eV": 0.98, "energies_of_other_net_spins_above_it_unrelaxed_eV": {"2 μB": 0.83}}, "top_of_the_host's_phonon_bands_in_r²SCAN": "552 cm⁻¹, from the force constants of a perfect cell of 120 sites. Those lack the long-range field of the longest longitudinal optical waves, which may lie higher, or in a gap. Without that field a gap among the optical bands can also close, and a mode in it then isn't listed.", "local_modes": [{"r²SCAN_wavenumber_cm⁻¹": 732, "degeneracy": 1, "lies": "33% above the host's phonon bands", "motion": "It mainly stretches O#2–Al#1.", "shares_of_its_kinetic_energy": {"O#2": 0.55, "Al#1": 0.37, "O#5": 0.03, "O#3": 0.03}, "moves_for_a_longest_of_1": {"Al#1": "0.06 0.63 -0.03", "O#2": "-0.03 -0.96 0.29", "O#3": "-0.17 -0.14 -0.03", "O#4": "0.09 -0.09 -0.01", "O#5": "0.00 0.00 -0.22"}, "changes_of_bonds_with_those_moves": {"Al#1–O#2": 1.62, "Al#1–O#3": -0.59, "Al#1–O#4": -0.4, "Al#1–O#5": 0.3, "Al#1–Hf#6": 0.48, "Al#1–La#7": -0.29}, "direction_of_Al#1's_move": "87° from the c axis", "isotopes_in_r²SCAN": [{"change": "¹⁸O in place of ¹⁶O at O#2", "wavenumber_cm⁻¹": 711, "shift_cm⁻¹": -20.6}], "by_method_cm⁻¹": {"r²SCAN": 732, "HSE06": 731, "PBEsol": 696, "RPBE": 707}, "methods'_range_as_%_of_their_mean": 5.0}, {"r²SCAN_wavenumber_cm⁻¹": 688, "degeneracy": 1, "lies": "25% above the host's phonon bands", "shares_of_its_kinetic_energy": {"Al#1": 0.44, "O#4": 0.3, "O#3": 0.21}, "moves_for_a_longest_of_1": {"Al#1": "0.93 -0.08 0.03", "O#2": "-0.06 0.08 -0.03", "O#3": "-0.73 -0.43 -0.13", "O#4": "-0.85 0.51 0.14", "O#5": "-0.06 -0.01 -0.03"}, "changes_of_bonds_with_those_moves": {"Al#1–O#2": -0.15, "Al#1–O#3": -1.6, "Al#1–O#4": 1.83, "Al#1–La#7": -0.53}, "direction_of_Al#1's_move": "88° from the c axis", "by_method_cm⁻¹": {"r²SCAN": 688, "HSE06": 684, "PBEsol": 659, "RPBE": 667}, "methods'_range_as_%_of_their_mean": 4.3}, {"r²SCAN_wavenumber_cm⁻¹": 661, "degeneracy": 1, "lies": "20% above the host's phonon bands", "motion": "It's mostly a motion of other atoms, with under a tenth of its kinetic energy on Al#1.", "shares_of_its_kinetic_energy": {"O#3": 0.32, "O#4": 0.28, "O#5": 0.13, "O#2": 0.12, "Al#1": 0.07}, "moves_for_a_longest_of_1": {"Al#1": "-0.06 -0.34 -0.01", "O#2": "-0.02 -0.56 0.23", "O#3": "0.80 0.57 0.16", "O#4": "-0.74 0.56 0.15", "O#5": "0.01 0.06 -0.63", "O#8": "0.01 -0.13 -0.16"}, "changes_of_bonds_with_those_moves": {"Al#1–O#2": 0.26, "Al#1–O#3": 1.23, "Al#1–O#4": 1.06, "Al#1–O#5": 0.54, "Al#1–Hf#6": -0.32, "Al#1–La#7": 0.14}, "by_method_cm⁻¹": {"r²SCAN": 661, "HSE06": 666, "PBEsol": 633, "RPBE": 642}, "methods'_range_as_%_of_their_mean": 5.1}, {"r²SCAN_wavenumber_cm⁻¹": 593, "degeneracy": 1, "lies": "7% above the host's phonon bands", "motion": "It mainly stretches O#5–Al#1.", "shares_of_its_kinetic_energy": {"O#5": 0.45, "Al#1": 0.35, "O#4": 0.03, "O#3": 0.03, "O#2": 0.03}, "moves_for_a_longest_of_1": {"Al#1": "-0.01 -0.02 0.68", "O#2": "0.01 0.24 -0.05", "O#3": "-0.17 -0.09 -0.16", "O#4": "0.18 -0.11 -0.16", "O#5": "0.00 0.09 -1.00"}, "changes_of_bonds_with_those_moves": {"Al#1–O#2": -0.4, "Al#1–O#3": -0.29, "Al#1–O#4": -0.3, "Al#1–O#5": 1.63, "Al#1–Hf#6": 0.4, "Al#1–La#7": 0.51}, "direction_of_Al#1's_move": "2° from the c axis", "isotopes_in_r²SCAN": [{"change": "¹⁸O in place of ¹⁶O at O#5", "wavenumber_cm⁻¹": 577, "shift_cm⁻¹": -15.4}]}], "modes_above_the_bands_on_the_defect's_other_atoms": [{"r²SCAN_wavenumber_cm⁻¹": 623, "atom_with_the_largest_share": "O (47%), 3.9 Å from the nearest light atom, with Hf at 2.03 Å, La at 2.33 Å, La at 2.43 Å, La at 2.56 Å, O at 2.82 Å and O at 2.84 Å"}], "light_atoms_in_r²SCAN": [{"atom": "Al#1", "neighbours_Å": {"O#2": 1.77, "O#3": 1.783, "O#4": 1.787, "O#5": 1.829, "Hf#6": 3.149, "La#7": 3.232}, "principal_axes": [{"axis": "-0.13 -0.99 0.05", "force_constant_eV/Å²": 29.1, "own_wavenumber_cm⁻¹": 541, "quartiles_cm⁻¹": [290, 450, 730]}, {"axis": "-0.99 0.13 -0.02", "force_constant_eV/Å²": 26.1, "own_wavenumber_cm⁻¹": 513, "quartiles_cm⁻¹": [250, 440, 690]}, {"axis": "-0.01 0.06 1.00", "force_constant_eV/Å²": 18.6, "own_wavenumber_cm⁻¹": 432, "quartiles_cm⁻¹": [270, 420, 590]}]}], "bonds_by_method_Å": {"mean from Al#1 to O#2, O#3, O#4 and O#5": {"r²SCAN": 1.792, "HSE06": 1.79, "PBEsol": 1.806, "RPBE": 1.806}}, "host_crystal": {"primitive_cell_Å": ["3.9352 0.0000 0.0000", "-1.9676 3.4080 0.0000", "0.0000 0.0000 6.1270"], "supercell_matrices": {"70 sites": [[2, -1, 0], [-1, -3, -1], [1, 3, -1]]}}, "run_times": ["r²SCAN relaxation, force constants and local modes, in VASP, in the small cell (70 atoms): 9,536 s on 16 vCPUs (AMD EPYC).", "HSE06 relaxation and displacements, in VASP, in the small cell (70 atoms): 9,805 s on 32 vCPUs (AMD EPYC).", "PBEsol relaxation and displacements, in VASP, in the small cell (70 atoms): 3,362 s on 16 vCPUs (AMD EPYC).", "RPBE relaxation and displacements, in VASP, in the small cell (70 atoms): 2,219 s on 16 vCPUs (Intel Xeon).", "r²SCAN single point at another spin, in VASP, in the small cell (70 atoms): 388 s on 16 vCPUs (AMD EPYC)."]}